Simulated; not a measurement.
{"property": "nucleation of a metal on a surface: a small cluster, flat against heaped", "metal": "Ru", "atoms": 6, "substrate": "α-cristobalite SiO₂(101) with 4.9 single silanols per nm²", "series": ["Ru clusters on α-cristobalite SiO₂(101) with 4.9 single silanols per nm², by the number of atoms", "Clusters of 6 atoms on α-cristobalite SiO₂(101) with 4.9 single silanols per nm², by the metal", "Clusters of 6 Ru atoms, by the substrate"], "slab": "The slab was cut from the bulk crystal, with two sheets of tetrahedra. Its lowest layers are held at the bulk's places, and their cut bonds are capped with H. Its top was annealed with the learned potential PET-MAD-S 1.6, and r²SCAN+rVV10 then chose among several forms. Its cell has 112 atoms.", "method": "Plane-wave PAW DFT, with a dipole correction, a 2×2 k-mesh and 0.03 eV of Gaussian smearing, from which the energies are extrapolated to none. r²SCAN+rVV10 (cutoff 570 eV) chose the structures. PBEsol (510 eV) and rev-vdW-DF2 (510 eV) relaxed those again wherever they give a value, with no wider search. All are on r²SCAN+rVV10's lattice. HSE06+D3(BJ) (510 eV) gives single points on r²SCAN+rVV10's structures. In the DFT code each final energy had a search for lower electronic states with collinear spins, which doesn't try every magnetic order. There is no spin–orbit, zero-point or thermal term, and no vibrations were calculated. The free atom is in each method's lowest state, which needn't be the real atom's.", "search": "The learned potentials PET-MAD-S v1.6.0 and PET-OMat-S v1.0.0 (with D3) and a third one relaxed 542 random, grown and altered starts, and any that split or came within 4.3 Å of its periodic image was dropped. r²SCAN+rVV10 at 450 eV on a 1×1 k-mesh shifted off Γ began to relax 14 of their low structures, and went on with 6, of which 3 had the full settings. A potential also chose some of the relaxations' steps, but every structure here ends on DFT's own forces (at most 0.06 eV/Å, or 0.08 in the other relaxed methods).", "definitions": "A cluster is heaped if an atom sits on top of others, or stands over 1.2 Å above one and clearly further from the slab, so an upright one counts. Any other is called flat, and can be tilted, puckered or even three-dimensional. Either may be a saddle. One under which a bond of the slab has parted counts apart, as reacted. Reactions, alloying and defects weren't searched for. But for their difference, the energies are of the lower of flat and heaped, and a positive binding is a gain.", "known_errors": "This method missed our own marks against measurements. In r²SCAN+rVV10, dimers' binding on metals had a median error of 47% (0.09 eV; always guessing the measured median gives 34%), too strong in 6 of 14, with the right sign in 10 of 11 changes over 0.1 eV. Lone atoms' binding, nearly all on metals, had a median error of 26% (0.53 eV; always guessing the measured median gives 15%), too strong in 21 of 26, with the right sign in 48 of 62 changes over 0.1 eV. Whether the flat cluster of six is the lower gave the observed wetting in 50 of 59 pairs, and wrongly said 'wets' in 9 and 'does not wet' in 0, while guessing that metals alone are wetted gets 50. No nitride, silica or passivated face was among these. A search of twice the effort from another seed, on 25 random pairs of this sort, ended over 0.1 eV lower for 8 of 129 structures and as much higher for 1 (by at most 1.2 eV, or 11% of that one's binding against free atoms). It found 6 forms that the first hadn't, and missed 3. With a denser mesh (and a metal one layer thicker) or a wider sheet, the binding per atom of 12 clusters of four against free atoms moved by at most 0.09 eV (2%). Heaped less flat moved by at most 0.11 eV (10% of its mean size), but for one case whose new search missed the lowest heap, by 2.0 eV.", "doubts": ["Some of these results are doubtful; see the notes after them."], "note": "Its flat form's atoms differ in height by 1.1 Å, so that form isn't a level layer.", "energies_eV": {"heaped less flat, for the whole cluster (positive if flat is lower)": {"r²SCAN+rVV10": -3.88, "rev-vdW-DF2": -3.82, "HSE06+D3(BJ)": -3.29}, "binding per atom, against lone adatoms": {"r²SCAN+rVV10": 2.85, "rev-vdW-DF2": 3.32, "HSE06+D3(BJ)": 2.44}, "binding of the last atom, against a lone adatom": {"r²SCAN+rVV10": 4.24, "rev-vdW-DF2": 4.68}, "energy per atom over the bulk metal": {"r²SCAN+rVV10": 3.06, "rev-vdW-DF2": 2.97}, "binding per atom, against free atoms": {"r²SCAN+rVV10": 3.61, "rev-vdW-DF2": 4.19, "HSE06+D3(BJ)": 2.94}, "binding against two clusters, of 4 and 2 atoms": {"r²SCAN+rVV10": 5.27, "rev-vdW-DF2": 5.65, "HSE06+D3(BJ)": 4.47}, "binding against two clusters, of 3 and 3 atoms": {"r²SCAN+rVV10": 5.29, "rev-vdW-DF2": 6.56}}, "agreement_on_the_sign": {"heaped less flat, for the whole cluster (positive if flat is lower)": "all 3 methods agree", "binding per atom, against lone adatoms": "all 3 methods agree"}, "changes_of_form": ["In PBEsol the heaped cluster reacted with the surface."], "reacted_over_the_lowest_intact_in_r²SCAN+rVV10_eV": -1.06, "structures_in_r²SCAN+rVV10": {"surface_cell_ang": [[12.86, 0.0], [-2.05, 12.69]], "flat": {"shape": "three-dimensional", "raised_atoms": 0, "distances_between_neighbours_ang": [2.14, 2.16, 2.24, 2.33, 2.34, 2.41, 2.91], "each_atom's_nearest_in_the_slab_ang": ["O 2.29", "O 3.18, Si 3.39, H 3.45, O 3.48, O 3.53, Si 3.63", "O 2.16", "O 2.34", "O 2.15", "O 2.20, Si 2.26"], "heights_over_the_clean_slab's_highest_atom_but_H_ang": [1.19, 1.07, 1.72, 1.26, 0.62, 1.16], "largest_move_of_a_slab_atom_but_H_ang": 0.9, "bader_charge_e": 0.18, "atoms'_Hirshfeld_moments_muB": [-1.1, 0.4, 1.6, 1.9, 0.3, 0.7], "moment_of_the_cell_muB": 4.0, "highest_filled_and_lowest_empty_level_on_the_mesh_from_the_vacuum_eV": [-4.23, -3.55], "binding_within_the_cluster_lifted_off_and_frozen_eV": 15.5, "binding_of_that_frozen_cluster_to_the_slab_eV": 2.3, "distance_to_its_periodic_image_ang": 6.0, "atoms_from_its_middle_ang": ["Ru 1.64 0.57 0.02", "Ru 0.40 -1.41 -0.10", "Ru 1.09 -3.33 0.55", "Ru -0.98 3.33 0.08", "Ru -0.38 1.36 -0.55", "Ru -1.76 -0.54 -0.01"], "nearest_slab_atoms_ang": ["O -0.82 0.74 -2.56", "O 1.68 -4.53 -1.15", "O -3.16 -1.70 -1.24", "Si -2.07 -0.51 -2.25", "O 3.31 1.38 -1.31", "O -0.15 4.85 -1.49", "H 0.78 4.95 -1.23", "H -2.93 -2.64 -1.29", "H 1.44 -5.46 -1.22", "H 4.20 1.51 -0.95", "H -1.31 -4.27 -1.01", "Si 0.30 1.33 -3.54", "O 0.47 -2.85 -2.93", "Si 1.80 -3.66 -2.57", "O 0.52 2.92 -3.25", "Si -0.38 4.23 -3.03", "O -3.34 0.36 -2.86", "O 1.76 0.65 -3.36", "Si 3.27 0.97 -2.93"]}, "heaped": {"shape": "three-dimensional", "raised_atoms": 2, "distances_between_neighbours_ang": [2.26, 2.27, 2.29, 2.31, 2.33, 2.34, 2.34, 2.39, 2.44, 3.24, 3.26, 3.26, 3.28], "each_atom's_nearest_in_the_slab_ang": ["O 4.13", "O 4.08", "O 2.25", "O 2.17", "O 2.30", "O 2.20, Si 2.41"], "heights_over_the_clean_slab's_highest_atom_but_H_ang": [2.96, 2.95, 1.36, 1.32, 0.71, 0.71], "largest_move_of_a_slab_atom_but_H_ang": 0.93, "bader_charge_e": 0.42, "atoms'_Hirshfeld_moments_muB": [0.9, 1.4, -0.2, -0.4, 0.2, 0.2], "moment_of_the_cell_muB": 2.0, "highest_filled_and_lowest_empty_level_on_the_mesh_from_the_vacuum_eV": [-3.83, -3.26], "binding_within_the_cluster_lifted_off_and_frozen_eV": 19.1, "binding_of_that_frozen_cluster_to_the_slab_eV": 2.58, "distance_to_its_periodic_image_ang": 9.8, "atoms_from_its_middle_ang": ["Ru -0.98 0.67 1.29", "Ru 1.19 -0.02 1.28", "Ru 0.67 -1.62 -0.31", "Ru -1.48 -0.92 -0.35", "Ru 1.40 0.61 -0.96", "Ru -0.79 1.28 -0.96"], "nearest_slab_atoms_ang": ["O -3.05 -1.02 -1.86", "O -0.97 1.66 -3.12", "O 1.45 -3.33 -1.54", "O 3.10 1.93 -1.76", "Si -2.05 0.25 -2.73", "H -3.09 -1.90 -2.25", "H -1.43 -3.48 -1.52", "H 3.90 2.01 -1.23", "O 1.67 1.39 -3.77", "H 1.63 -4.25 -1.30", "Si 1.82 -2.79 -3.06", "O 0.58 -1.90 -3.52", "Si 3.21 1.73 -3.40", "Si 0.25 2.16 -4.01"]}, "reacted": {"shape": "three-dimensional", "distances_between_neighbours_ang": [2.25, 2.29, 2.29, 2.29, 2.3, 2.31, 2.36, 2.41, 2.43, 3.23, 3.24, 3.25, 3.28, 3.28], "each_atom's_nearest_in_the_slab_ang": ["H 3.21", "H 3.97", "O 2.56, H 2.92", "H 1.70, O 2.22", "O 2.22", "H 1.79, O 2.02"], "heights_over_the_clean_slab's_highest_atom_but_H_ang": [3.1, 3.19, 1.03, 1.42, 1.46, 0.94], "slab_bonds_parted": {"H–O": 1}, "largest_move_of_a_slab_atom_but_H_ang": 0.71, "bader_charge_e": 0.81, "atoms'_Hirshfeld_moments_muB": [0.6, 1.5, 0.4, -0.3, -0.2, 0.0], "moment_of_the_cell_muB": 2.0, "highest_filled_and_lowest_empty_level_on_the_mesh_from_the_vacuum_eV": [-3.7, -3.08], "distance_to_its_periodic_image_ang": 10.5, "atoms_from_its_middle_ang": ["Ru -0.29 1.17 1.24", "Ru -0.25 -1.13 1.33", "Ru -1.02 -1.22 -0.83", "Ru 1.28 1.18 -0.43", "Ru 1.36 -1.07 -0.39", "Ru -1.07 1.07 -0.92"], "nearest_slab_atoms_ang": ["H 0.42 1.09 -1.89", "O -1.85 2.21 -2.39", "O 2.77 -1.52 -2.05", "O 2.48 2.64 -1.60", "O -1.76 -2.12 -3.10", "H 3.22 3.06 -1.15", "H 3.71 -1.33 -1.90", "Si -1.63 1.48 -3.79", "O -0.66 0.18 -3.93", "Si -0.71 -1.40 -4.14", "O -3.05 -3.76 -1.67"]}}, "states_in_HSE06+D3(BJ)": {"flat": {"moment_of_the_cell_muB": 4.0, "highest_filled_and_lowest_empty_level_on_the_mesh_from_the_vacuum_eV": [-4.33, -3.01]}, "heaped": {"moment_of_the_cell_muB": 2.0, "highest_filled_and_lowest_empty_level_on_the_mesh_from_the_vacuum_eV": [-4.0, -2.78]}, "clean slab": {"band_edges_from_the_vacuum_on_a_2x2_mesh_through_Gamma_eV": [-9.17, -1.4]}, "D3's_part_of_heaped_less_flat_which_can_jump_with_coordination_eV": 0.2}, "lone_adatom": {"binding_against_the_free_atom_eV": {"r²SCAN+rVV10": 0.76, "PBEsol": 1.25, "rev-vdW-DF2": 0.87, "HSE06+D3(BJ)": 0.5}, "in_r²SCAN+rVV10": {"each_atom's_nearest_in_the_slab_ang": ["H 2.09, O 2.15, O 2.22"], "heights_over_the_clean_slab's_highest_atom_but_H_ang": [0.31], "largest_move_of_a_slab_atom_but_H_ang": 0.51, "bader_charge_e": 0.16, "atoms'_Hirshfeld_moments_muB": [1.9], "moment_of_the_cell_muB": 2.0, "highest_filled_and_lowest_empty_level_on_the_mesh_from_the_vacuum_eV": [-3.61, -1.99]}}, "free_atom's_unpaired_electrons": {"r²SCAN+rVV10": 4.0, "PBEsol": 4.0, "rev-vdW-DF2": 4.0, "HSE06+D3(BJ)": 4.0}, "bulk_metal_cohesive_energy_eV": {"r²SCAN+rVV10": 6.67, "PBEsol": 7.77, "rev-vdW-DF2": 7.16}, "clean_slab_in_r²SCAN+rVV10": {"band_edges_from_the_vacuum_on_a_2x2_mesh_through_Gamma_eV": [-8.31, -1.59]}, "other_runs": "Those of the lone adatom, the clean slab and the other references are in this pair's record of two atoms, and each smaller cluster's in its own.", "notes_on_the_results": {"doubts": ["Under the lone adatom, a slab atom over 4.5 Å away moved by 1.4 Å, so its energy may include a change of the surface itself.", "Under the flat cluster of 5, a slab atom over 4.5 Å away moved by 1.5 Å, so its energy may include a change of the surface itself.", "Under the heaped cluster of 5, a slab atom over 4.5 Å away moved by 1.5 Å, so its energy may include a change of the surface itself.", "Under the heaped cluster, a slab atom over 4.5 Å away moved by 1.1 Å, so its energy may include a change of the surface itself.", "With 1, 2, 3, 4, 5 and 6 Ru a reacted structure lies lower in r²SCAN+rVV10, so the intact ones that the energies use are only metastable.", "The program questioned the state or energy of the flat cluster of 5 in r²SCAN+rVV10 (unconfirmed_state), the flat cluster in r²SCAN+rVV10 (unconfirmed_state) and the heaped cluster in HSE06+D3(BJ) (dispersion_reference_change)."]}, "run_times": ["relaxations with a learned potential, and not DFT, 4 runs (118 atoms): 1 to 45 s each on one shared H100.", "search for a cluster's structures on the learned potential PET-MAD-S v1.6.0 (118 atoms): 1,997 s on 8 vCPUs (AMD EPYC).", "search for a cluster's structures on the learned potential PET-OMat-S v1.0.0 (118 atoms): 1,934 s on 8 vCPUs (AMD EPYC).", "r²SCAN+rVV10 points of a first look at a cluster, in the DFT code, 5 runs (118 atoms): 414 to 854 s each on 8 vCPUs (AMD EPYC).", "r²SCAN+rVV10 points of a first look at a cluster (first steps chosen on PET-MAD-S v1.6.0, corrected to them), in the DFT code, 7 runs (118 atoms): 466 to 826 s each on 8 vCPUs (AMD EPYC).", "r²SCAN+rVV10 points of a first look at a cluster (first steps chosen on PET-OMat-S v1.0.0, corrected to them), in the DFT code, 2 runs (118 atoms): 570 to 580 s each on 8 vCPUs (AMD EPYC).", "r²SCAN+rVV10 points that relax a cluster, in the DFT code, 3 runs (118 atoms): 343 to 1,355 s each on 8 vCPUs (AMD EPYC).", "r²SCAN+rVV10 points that relax a cluster (first steps chosen on PET-OMat-S v1.0.0, corrected to them), in the DFT code, 2 runs (118 atoms): 506 to 720 s each on 8 vCPUs (AMD EPYC).", "r²SCAN+rVV10 points that relax a cluster (first steps chosen on PET-MAD-S v1.6.0, corrected to them), in the DFT code (118 atoms): 1,016 s on 8 vCPUs (AMD EPYC).", "r²SCAN+rVV10 points that relax a cluster, with the search for lower states, in the DFT code, 2 runs (118 atoms): 1,259 to 3,346 s each on 16 vCPUs (AMD EPYC).", "r²SCAN+rVV10 points that relax a cluster, with the search for lower states (first steps chosen on PET-MAD-S v1.6.0, corrected to them), in the DFT code (118 atoms): 1,686 s on 16 vCPUs (AMD EPYC).", "PBEsol points that relax a cluster, with the search for lower states, in the DFT code, 3 runs (118 atoms): 491 to 825 s each on 16 vCPUs (AMD EPYC).", "rev-vdW-DF2 points that relax a cluster, with the search for lower states, in the DFT code, 2 runs (118 atoms): 307 to 564 s each on 16 vCPUs (AMD EPYC).", "HSE06+D3(BJ) single point of a cluster on its slab, with the search for lower states, in the DFT code, 2 runs (118 atoms): 313 to 328 s each on one H200.", "r²SCAN+rVV10 single points of a cluster lifted off its slab, with the search for lower states, in the DFT code, 2 runs (6 atoms): 1,081 to 1,469 s each on 8 vCPUs (AMD EPYC)."]}